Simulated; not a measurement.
{"property": "how strain changes a point defect's energies", "host": "α-Al2O3", "formula": "Al2O3", "defect": "La on a site of Al paired with Y on a site of Al", "symbol": "La_Al–Y_Al", "method": "Plane-wave PAW DFT, in a supercell of 190 sites with one k-point away from Γ, Gaussian smearing of 0.01 eV and no symmetry, at 0 K and without vibrations, dispersion or spin–orbit coupling. Each charge starts from its own lowest site, structure and spin, which a search of many sites, rebonded shapes and random moves had found in r²SCAN and HSE06, without strain and with an older build. HSE06 relaxed the atoms to 0.005 eV/Å without strain, and to 0.01 at each strain of the series. DD-r²SCAN and r²SCAN each moved the atoms again, without strain. Each method has its own lattice and elastic constants, and its cutoff's middle is 510 eV in HSE06, 570 eV in DD-r²SCAN and 570 eV in r²SCAN. DD-r²SCAN is a dielectric-dependent global hybrid on r²SCAN, whose 32.2% of exact exchange is the inverse of r²SCAN's optical permittivity. G₀W₀ gives only the slope of the host's gap, on r²SCAN's orbitals and lattice and among 4×4×4 k-points. Each relaxed cell was searched for lower electronic states, with an open shell's net spin held. A strained one starts from the unstrained structure and magnetic order, so another form may come lower under strain. Dipoles come from the stress less the perfect supercell's, averaged over the defect's own symmetry. Charged formation energies have Kumagai and Oba's correction, with r²SCAN's static permittivity and its slope in the strain. Their dipoles take the band edge's own slope, in place of the program's estimated offset.", "known_error": "Against measurements, and as a share of their mean size, HSE06 missed the volumes of 12 dopants in Si, Ge, GaAs and diamond by 20% on average, the pressure shifts of 16 levels in Si, Ge, GaAs and InP by 19%, and the traceless dipoles of 6 defects in Si and diamond by 26%, with every clear sign right. Most of those levels' shifts are largely the band's own. No other host was checked, and so no oxide or nitride.", "definitions": "Strain and stress are positive in tension. The conventional cell's a lies along x and its b in the plane of x and y, and tensors are listed as xx, yy, zz, yz, xz and xy. The elastic dipole is minus the formation energy's slope in the strain, with the atoms' chemical potentials fixed. The relaxation volume is that energy's slope in the pressure, where 1 Å³ is 6.24 meV/GPa. It's the crystal's change of volume at a fixed number of sites. An atom's listed neighbours are only its nearest, and may leave out bonds that are over about a tenth longer. A charged defect's values depend on where its electrons go, and have the Fermi level tied to the valence band's top unless they name the conduction band. Where a strain splits either edge, dipoles and slopes take its mean, while the series takes the highest valence state and the lowest conduction one. Under biaxial strain the crystal is a film on the named plane with a free face, and under uniaxial stress a bar along the named direction with free sides, both by linear elasticity. Slopes are for the printed orientation under each equivalent plane or direction. The series takes at each sign the one that lowers the energy most, as if the defect could turn. Each charge is oriented and turned by itself, so the difference of two charges' printed slopes needn't be a level's. The values hold only for the printed form and its copies under the host's symmetry. Any form on an unlike site or along an unlike bond wasn't strained, though it can lie close in energy and have slopes of the other sign.", "notes": ["By the search it can also take the charge -2 and -1, at which it wasn't strained.", "All the methods share a supercell and k-point that needn't have the host's symmetry. Where an unpaired electron has nearly equal orbitals to choose from, that can pick one or turn the dipole."], "host_crystal": {"space_group": "R-3c", "a_b_c_Å": {"HSE06": [4.753, 4.753, 12.98], "DD-r²SCAN": [4.719, 4.719, 12.89], "r²SCAN": [4.759, 4.759, 12.996]}, "volume_per_atom_Å3": {"HSE06": 8.46, "DD-r²SCAN": 8.29, "r²SCAN": 8.5}, "bulk_modulus_GPa": {"HSE06": 258, "DD-r²SCAN": 277, "r²SCAN": 255}, "elastic_constants_in_HSE06_GPa": {"C11": 500, "C12": 166, "C13": 121, "C14": 21, "C24": -21, "C33": 503, "C44": 150, "C56": 21, "C66": 167}, "band_gap_eV": {"HSE06": 8.17, "DD-r²SCAN": 10.51, "r²SCAN": 7.15}, "gap_under_pressure_meV_per_GPa": {"HSE06": 51.3, "DD-r²SCAN": 50.2, "r²SCAN": 49.6, "G₀W₀": 56.8}, "dipole_to_add_per_unit_charge_for_the_conduction_band_in_HSE06_eV": [17.6, 17.6, 5.3, 0.0, 0.0, 0.0]}, "states": [{"charge": 2, "net_spin_μB": 2, "structure_in_HSE06": {"point_group_within_0.04_Å": "1", "in_words": "One La has 3 O at 2.14 to 2.24 Å, 3 O at 2.41 to 2.46 Å, 4 O at 2.72 to 2.97 Å and 4 Al at 2.97 to 3.09 Å, and lies 0.54 Å from a site of Al, which in the perfect crystal has 6 neighbours at a mean 1.91 Å. One Y has 3 O at 2.02 to 2.07 Å, 1 O at 2.26 Å, 2 O at 2.44 to 2.52 Å and 2 O at 2.73 to 2.80 Å, and lies 0.58 Å from a site of Al, which in the perfect crystal has 6 neighbours at a mean 1.91 Å. The host's other largest moves are O by 0.61 Å, O by 0.57 Å, O by 0.43 Å and O by 0.38 Å. The largest moments, in μB, are 0.47 on O, 0.37 on O and 0.30 on O.", "nearest_atoms_Å": ["La 0.02 -1.35 -1.10", "Y -0.02 1.35 1.10", "O 0.89 3.13 1.39", "O -2.05 1.24 1.43", "O 1.04 -0.42 1.24", "O -1.13 -3.12 -0.78", "O -1.03 0.57 -0.76", "O 2.21 -1.66 -0.75", "O 0.69 -0.06 -3.03", "O 1.47 1.23 -0.82", "O -1.54 -1.44 -3.00", "O 0.77 -2.70 -3.01", "O -0.78 2.68 -0.90", "O 1.53 1.39 3.35", "O -0.76 -0.11 3.38", "O -1.62 -1.29 1.22", "O 0.65 -2.94 1.32", "Al -0.03 1.42 -2.19", "Al 2.42 -2.83 -2.25", "Al -2.46 -2.82 -2.16"]}, "Bader_charges_and_volumes_in_HSE06": "La +2.14 e and 14.8 Å³; Y +2.20 e and 10.8 Å³; the perfect host's Al +2.59 e and 3.1 Å³; the perfect host's O -1.72 e and 12.0 Å³", "elastic_dipole_eV": {"HSE06": [54.4, 49.8, 46.3, -0.8, -0.4, 2.8], "DD-r²SCAN": [59.6, 53.8, 49.6, -1.2, -0.2, 3.1], "r²SCAN": [53.8, 50.4, 42.5, 0.2, -0.7, 1.1]}, "relaxation_volume_Å3": {"HSE06": 31.1, "DD-r²SCAN": 31.4, "r²SCAN": 30.5}, "relaxation_volume_with_the_Fermi_level_at_the_conduction_band_Å3": {"HSE06": 47.5, "DD-r²SCAN": 47.5, "r²SCAN": 46.4}, "slopes_of_the_formation_energy": {"meV_per_%_of_biaxial_strain": {"(0 0 1)": {"HSE06": -819, "DD-r²SCAN": -894, "r²SCAN": -841}}, "meV_per_%_of_strain_under_uniaxial_stress": {"[1 0 0]": {"HSE06": -319, "DD-r²SCAN": -355, "r²SCAN": -318}, "[0 1 0]": {"HSE06": -239, "DD-r²SCAN": -261, "r²SCAN": -273}, "[1 1 0]": {"HSE06": -304, "DD-r²SCAN": -330, "r²SCAN": -299}}}}, {"charge": 1, "net_spin_μB": 1, "structure_in_HSE06": {"point_group_within_0.04_Å": "1", "in_words": "One Y has 3 O at 2.02 to 2.06 Å, 1 O at 2.26 Å, 2 O at 2.42 to 2.51 Å and 2 O at 2.77 to 2.80 Å, and lies 0.57 Å from a site of Al, which in the perfect crystal has 6 neighbours at a mean 1.91 Å. One La has 3 O at 2.14 to 2.20 Å, 3 O at 2.44 to 2.50 Å, 2 O at 2.78 to 2.79 Å, 4 Al at 2.96 to 3.09 Å and 1 O at 2.97 Å, and lies 0.56 Å from a site of Al, which in the perfect crystal has 6 neighbours at a mean 1.91 Å. The host's other largest moves are O by 0.62 Å, O by 0.44 Å, O by 0.40 Å and O by 0.39 Å. The largest moments, in μB, are 0.44 on O and 0.38 on O.", "nearest_atoms_Å": ["Y 1.16 -0.69 1.09", "La -1.16 0.69 -1.09", "O 2.23 -2.38 1.38", "O -0.89 -0.73 1.28", "O 2.06 1.14 1.44", "O -2.42 -1.02 -0.80", "O -2.19 2.54 -0.78", "O 1.01 0.59 -0.76", "O 0.33 -1.91 -0.83", "O -0.42 -0.59 -3.04", "O -0.51 2.05 -3.02", "O -2.76 0.66 -3.00", "O 2.69 -0.70 -0.90", "O 0.40 -2.07 3.37", "O 2.72 -0.57 3.41", "O -0.35 2.02 1.22", "Al 1.21 -0.72 -2.19", "O -2.93 0.84 1.29", "Al -1.27 3.52 -2.17", "Al -3.68 -0.71 -2.17"]}, "Bader_charges_and_volumes_in_HSE06": "Y +2.20 e and 10.8 Å³; La +2.12 e and 14.7 Å³", "elastic_dipole_eV": {"HSE06": [52.7, 56.3, 35.6, -0.2, 0.2, 2.8], "DD-r²SCAN": [56.6, 60.9, 37.7, -0.4, 0.3, 3.3], "r²SCAN": [53.7, 55.7, 35.0, 0.9, -0.3, 1.6]}, "relaxation_volume_Å3": {"HSE06": 29.7, "DD-r²SCAN": 29.7, "r²SCAN": 29.9}, "relaxation_volume_with_the_Fermi_level_at_the_conduction_band_Å3": {"HSE06": 37.9, "DD-r²SCAN": 37.7, "r²SCAN": 37.9}, "slopes_of_the_formation_energy": {"meV_per_%_of_biaxial_strain": {"(0 0 1)": {"HSE06": -918, "DD-r²SCAN": -993, "r²SCAN": -929}}, "meV_per_%_of_strain_under_uniaxial_stress": {"[1 0 0]": {"HSE06": -299, "DD-r²SCAN": -323, "r²SCAN": -313}, "[0 1 0]": {"HSE06": -302, "DD-r²SCAN": -327, "r²SCAN": -316}, "[1 1 0]": {"HSE06": -364, "DD-r²SCAN": -400, "r²SCAN": -354}}}}, {"charge": 0, "net_spin_μB": 0, "structure_in_HSE06": {"point_group_within_0.1_Å": "1", "in_words": "One Y has 6 O at 2.04 to 2.33 Å and 1 Al at 2.92 Å, and lies 0.36 Å from a site of Al, which in the perfect crystal has 6 neighbours at a mean 1.91 Å. One La has 3 O at 2.14 to 2.15 Å, 3 O at 2.47 to 2.48 Å, 3 O at 2.82 to 2.92 Å and 3 Al at 3.00 to 3.03 Å, and lies 0.55 Å from a site of Al, which in the perfect crystal has 6 neighbours at a mean 1.91 Å. The host's other largest moves are O by 0.51 Å, O by 0.48 Å, O by 0.45 Å and O by 0.37 Å.", "nearest_atoms_Å": ["Y 1.22 -0.69 0.98", "La -1.22 0.69 -0.98", "O 2.23 -2.38 1.50", "O 2.05 1.12 1.55", "O -0.83 -0.76 1.41", "O 0.90 0.68 -0.72", "O -2.42 -1.08 -0.68", "O -2.20 2.56 -0.67", "O 0.32 -1.94 -0.74", "O 2.75 -0.81 -0.77", "O -0.42 -0.60 -2.92", "O -2.77 0.64 -2.91", "O -0.52 2.05 -2.92", "O -0.36 2.03 1.36", "O -2.91 0.82 1.40", "Al 3.60 -2.14 0.12", "Al 1.23 -0.70 -2.02", "Al -1.26 3.51 -2.06", "Al -3.67 -0.73 -2.06"]}, "Bader_charges_and_volumes_in_HSE06": "Y +2.20 e and 10.8 Å³; La +2.10 e and 14.7 Å³", "elastic_dipole_eV": {"HSE06": [57.7, 60.1, 29.8, 0.7, -0.2, 0.8], "DD-r²SCAN": [62.1, 64.8, 31.4, 0.8, -0.2, 0.9], "r²SCAN": [58.1, 60.6, 29.5, 0.8, -0.3, 0.9]}, "relaxation_volume_Å3": {"HSE06": 30.2, "DD-r²SCAN": 30.1, "r²SCAN": 30.6}, "slopes_of_the_formation_energy": {"meV_per_%_of_biaxial_strain": {"(0 0 1)": {"HSE06": -1034, "DD-r²SCAN": -1117, "r²SCAN": -1048}}, "meV_per_%_of_strain_under_uniaxial_stress": {"[1 0 0]": {"HSE06": -346, "DD-r²SCAN": -376, "r²SCAN": -352}, "[0 1 0]": {"HSE06": -362, "DD-r²SCAN": -393, "r²SCAN": -368}, "[1 1 0]": {"HSE06": -380, "DD-r²SCAN": -414, "r²SCAN": -389}}}}], "levels": [{"transition": "(+2/+1)", "notes": ["In r²SCAN it lies outside the gap."], "above_the_valence_band_eV": {"HSE06": 0.46, "DD-r²SCAN": 1.43, "r²SCAN": -0.13}, "growth_of_its_distance_from_the_valence_band_meV_per_GPa": {"HSE06": -9, "DD-r²SCAN": -10, "r²SCAN": -4}, "growth_of_its_distance_from_the_conduction_band_meV_per_GPa": {"HSE06": 60, "DD-r²SCAN": 61, "r²SCAN": 53}}, {"transition": "(+1/0)", "above_the_valence_band_eV": {"HSE06": 0.97, "DD-r²SCAN": 1.93, "r²SCAN": 0.46}, "growth_of_its_distance_from_the_valence_band_meV_per_GPa": {"HSE06": 3, "DD-r²SCAN": 3, "r²SCAN": 4}, "growth_of_its_distance_from_the_conduction_band_meV_per_GPa": {"HSE06": 48, "DD-r²SCAN": 47, "r²SCAN": 45}}], "agreement_of_the_methods": "Each of the defect's volumes and slopes has 3 methods. Of the 21 that aren't close to zero, they agree on every sign, and their range is a median 8% of the largest size. They differ on the order of the charges' volumes.", "series_in_HSE06": {"hydrostatic_pressure": {"volume_change_%": [-1.5, 0.0, 1.5], "pressure_GPa": [3.99, 0.0, -3.74], "band_gap_eV": [8.369, 8.17, 7.973], "charge_+2": {"change_in_formation_energy_meV": [752, 0, -740], "the_same_at_the_conduction_band_meV": [1150, 0, -1134], "mean_distance_from_La_to_its_3_nearest_O_Å": [2.187, 2.198, 2.208], "mean_distance_from_Y_to_its_4_nearest_O_Å": [2.098, 2.105, 2.112]}, "charge_+1": {"change_in_formation_energy_meV": [721, 0, -707], "the_same_at_the_conduction_band_meV": [920, 0, -904], "mean_distance_from_Y_to_its_4_nearest_O_Å": [2.094, 2.101, 2.107], "mean_distance_from_La_to_its_3_nearest_O_Å": [2.153, 2.163, 2.173]}, "charge_0": {"change_in_formation_energy_meV": [736, 0, -720], "mean_distance_from_Y_to_its_4_nearest_O_Å": [2.095, 2.103, 2.11], "mean_distance_from_La_to_its_3_nearest_O_Å": [2.137, 2.146, 2.155]}, "(+2/+1)_above_the_valence_band_eV": [0.429, 0.46, 0.493], "(+1/0)_above_the_valence_band_eV": [0.985, 0.97, 0.956]}, "biaxial_strain_on_(0 0 1)": {"strain_%": [-2.0, -1.0, 0.0, 1.0, 2.0], "stress_GPa": [-13.01, -6.29, 0.0, 5.88, 11.37], "volume_change_per_unit_strain": 1.52, "band_gap_eV": [8.594, 8.408, 8.17, 7.843, 7.519], "rise_of_the_valence_top_beyond_its_mean_slope_meV": [222, 88, 0, -2, -6], "charge_+2": {"change_in_formation_energy_meV": [2137, 1008, 0, -812, -1613], "the_same_at_the_conduction_band_meV": [2985, 1484, 0, -1466, -2915], "mean_distance_from_La_to_its_3_nearest_O_Å": [2.169, 2.183, 2.198, 2.212, 2.226], "mean_distance_from_Y_to_its_4_nearest_O_Å": [2.078, 2.092, 2.105, 2.118, 2.131]}, "charge_+1": {"change_in_formation_energy_meV": [2125, 1023, 0, -906, -1782], "the_same_at_the_conduction_band_meV": [2549, 1261, 0, -1232, -2432], "mean_distance_from_Y_to_its_4_nearest_O_Å": [2.074, 2.087, 2.101, 2.114, 2.127], "mean_distance_from_La_to_its_3_nearest_O_Å": [2.136, 2.149, 2.163, 2.177, 2.191]}, "charge_0": {"change_in_formation_energy_meV": [2139, 1052, 0, -1017, -2001], "mean_distance_from_Y_to_its_4_nearest_O_Å": [2.079, 2.091, 2.103, 2.115, 2.127], "mean_distance_from_La_to_its_3_nearest_O_Å": [2.121, 2.133, 2.146, 2.159, 2.172]}, "(+2/+1)_above_the_valence_band_eV": [0.448, 0.474, 0.46, 0.366, 0.291], "(+1/0)_above_the_valence_band_eV": [0.984, 0.999, 0.97, 0.858, 0.751]}, "uniaxial_stress_along_[1 0 0]_unless_another_is_named": {"strain_%": [-1.0, 0.0, 1.0], "stress_GPa": [-4.3, 0.0, 4.23], "volume_change_per_unit_strain": 0.53, "band_gap_eV": [8.242, 8.17, 8.053], "rise_of_the_valence_top_beyond_its_mean_slope_meV": [40, 0, 0], "charge_+2": {"direction": ["[0 1 0]", null, "[1 0 0]"], "change_in_formation_energy_meV": [316, 0, -321], "the_same_at_the_conduction_band_meV": [460, 0, -555], "mean_distance_from_La_to_its_3_nearest_O_Å": [2.193, 2.198, 2.204], "mean_distance_from_Y_to_its_4_nearest_O_Å": [2.1, 2.105, 2.109]}, "charge_+1": {"direction": ["[1 0 0]", null, "[1 1 0]"], "change_in_formation_energy_meV": [338, 0, -365], "the_same_at_the_conduction_band_meV": [410, 0, -482], "mean_distance_from_Y_to_its_4_nearest_O_Å": [2.096, 2.101, 2.105], "mean_distance_from_La_to_its_3_nearest_O_Å": [2.158, 2.163, 2.169]}, "charge_0": {"direction": ["[1 0 0]", null, "[1 1 0]"], "change_in_formation_energy_meV": [345, 0, -380], "mean_distance_from_Y_to_its_4_nearest_O_Å": [2.098, 2.103, 2.106], "mean_distance_from_La_to_its_3_nearest_O_Å": [2.142, 2.146, 2.151]}, "(+2/+1)_above_the_valence_band_eV": [0.481, 0.46, 0.415], "(+1/0)_above_the_valence_band_eV": [0.977, 0.97, 0.955]}}, "run_times": ["HSE06 relaxation and search for lower states of the perfect supercell, in the DFT code (190 atoms): 35 s on one H200.", "HSE06 relaxation and search for lower states, in the DFT code, 3 runs (190 atoms): 44 to 48 s each on one H100.", "HSE06 relaxations and searches for lower states under strain of the perfect supercell, in the DFT code (190 atoms): 43 s on one H100.", "HSE06 relaxations and searches for lower states under strain of the perfect supercell, in the DFT code, 4 runs (190 atoms): 38 to 74 s each on one H200.", "HSE06 relaxations and searches for lower states under strain, in the DFT code, 3 runs (190 atoms): 156 to 250 s each on one H100.", "DD-r²SCAN relaxation and search for lower states of the perfect supercell, in the DFT code (190 atoms): 36 s on one H200.", "DD-r²SCAN relaxation and search for lower states, in the DFT code, 3 runs (190 atoms): 38 to 69 s each on one H100.", "r²SCAN relaxation and search for lower states of the perfect supercell, in the DFT code (190 atoms): 118 s on 8 vCPUs (AMD EPYC).", "r²SCAN relaxation and search for lower states, in the DFT code, 3 runs (190 atoms): 203 to 729 s each on 8 vCPUs (AMD EPYC 9755)."]}